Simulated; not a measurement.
{"title": "Sb dissolved in ordered Ta₄N₃", "series": ["Guests in ordered Ta₄N₃, between the sites", "Guests in ordered Ta₄N₃, on the N site", "Guests in ordered Ta₄N₃, on the Ta site", "Sb in conducting nitrides, between the sites", "Sb in conducting nitrides, on a metal's site", "Sb in conducting nitrides, on a non-metal's site"], "method": "Plane-wave PAW DFT in our DFT code, in a neutral periodic cell of the ideal crystal, of fixed size, at 0 K, with no zero-point energy or spin–orbit coupling. The learned potentials PET-MAD-S 1.6 and PET-OMat-S 1.0 proposed starting structures, and give none of the values. r²SCAN relaxed them with quicker settings: a 2×2×2 k-mesh, a smearing of 0.2 eV, coarser grids, larger cores for a host's late metals, and plane waves that fade out around 390 eV. r²SCAN's energies are single points at those structures, on a 6×6×6 mesh (interpolated from a coarser one) with that cutoff at 510 eV and a search for lower electronic and magnetic states, and are extrapolated from a smearing of 0.1 eV to none. PBEsol, RPBE and optB86b-vdW gave single points on the coarse mesh, with spin only where r²SCAN has moments and with those structures stretched to each one's own lattice, and take r²SCAN's correction for the mesh. Tantalum has 13 valence electrons.", "definitions": "A solution energy is that of putting one guest atom in the crystal, and is positive where that costs energy. The guest comes from rhombohedral Sb. A removed host atom joins its own pure element (body-centred cubic Ta; N₂ gas), so energies for different sites aren't for one equilibrium. A relaxation volume is by how much the defect would swell the crystal at a fixed shape (which the bulk modulus also assumes), from the cell's pressure. The strain energy is roughly what that swelling would take off the solution energy, and hasn't been taken off.", "known_errors": "These solution energies haven't been checked against measurements. In tests, a final mesh 1.6 times as dense moved 9 solution energies by 0.03 eV on average (0.9% of their size, and 0.06 eV at most). Cells of twice the size moved 15 solution energies by 0.05 eV on average (1.4% of their size, and 0.19 eV at most). VASP in our DFT code's place moved 9 solution energies by 0.01 eV on average (0.3% of their size, and 0.03 eV at most).", "host": {"name": "ordered Ta₄N₃", "structure": "Nb₄N₃ type, which is rock salt with ordered vacancies on a quarter of the nitrogen sites", "space_group": "I4/mmm (139)", "r²SCAN lattice constants, Å": [4.381, 4.381, 8.578], "r²SCAN bulk modulus, GPa": 324, "supercell": "112 sites, at least 12.26 Å from their images", "formation energy, eV per atom": {"r²SCAN": -1.06, "PBEsol": -1.1, "RPBE": -0.75, "optB86b-vdW": -1.09}, "r²SCAN mean Bader charges, e": {"Ta": 1.41, "N": -1.89}}, "sites": {"on the Ta site": {"solution energy, eV": {"against pure Ta": {"r²SCAN": 4.62, "PBEsol": 4.72, "RPBE": 4.24, "optB86b-vdW": 4.55}}, "agreement": "r²SCAN, PBEsol, RPBE and optB86b-vdW put it from 4.24 to 4.72 eV, a spread of 10% of r²SCAN's value.", "in r²SCAN": {"guest's nearest atoms' distances, Å": {"Ta": [2.62, 2.62, 2.62, 2.62, 2.93, 3.37, 3.37, 3.37, 3.37], "N": [2.64, 2.64, 2.64, 2.64, 3.27, 3.27, 3.27, 3.27]}, "guest's Bader charge, e": -0.26, "guest's Bader volume, Å³": 19.1, "guest's moment, μB": 0.0, "relaxation volume, Å³": 10.6, "those distances in the perfect crystal, Å": {"N": [2.2, 2.2, 2.2, 2.2, 2.3]}, "guest's distance from the site, Å": 1.04, "largest move of a host atom, Å": 0.24, "strain energy of the fixed cell, eV": 0.09, "atoms around the guest (x y z from it, Å)": "Ta 0.00 2.43 -0.97; Ta 0.00 -2.43 -0.97; Ta -2.43 0.00 -0.97; Ta 2.43 0.00 -0.97; N -2.33 0.00 1.23; N 2.34 0.00 1.23; N 0.00 -2.34 1.23; N 0.00 2.34 1.23; Ta 0.00 0.00 -2.93; N 2.21 2.21 -0.96; N -2.21 2.21 -0.96; N 2.21 -2.21 -0.96; N -2.21 -2.21 -0.96; Ta -2.18 2.18 1.34; Ta 2.18 2.18 1.34; Ta 2.18 -2.18 1.34; Ta -2.18 -2.18 1.34; N 0.00 0.00 3.41", "each Wyckoff site's energy over the lowest, with the quicker settings, eV": [["4c", 0.99], ["4e", 0.0]]}}, "on the N site": {"solution energy, eV": {"against pure N": {"r²SCAN": 10.06, "PBEsol": 10.05, "RPBE": 9.06, "optB86b-vdW": 9.89}}, "agreement": "r²SCAN, PBEsol, RPBE and optB86b-vdW put it from 9.06 to 10.06 eV, a spread of 10% of r²SCAN's value.", "in r²SCAN": {"guest's nearest atoms' distances, Å": {"Ta": [2.51, 2.51, 2.51, 2.51, 2.58, 2.58], "N": [3.08, 3.08, 3.08, 3.08, 3.08, 3.08, 3.08, 3.08]}, "guest's Bader charge, e": -1.12, "guest's Bader volume, Å³": 19.6, "guest's moment, μB": 0.0, "relaxation volume, Å³": 22.1, "those distances in the perfect crystal, Å": {"Ta": [2.19, 2.19, 2.19, 2.19, 2.3, 2.3]}, "guest's distance from the site, Å": 0.0, "largest move of a host atom, Å": 0.32, "strain energy of the fixed cell, eV": 0.37, "atoms around the guest (x y z from it, Å)": "Ta 0.00 -2.50 0.00; Ta -2.51 0.00 0.00; Ta 2.51 0.00 0.00; Ta 0.00 2.51 0.00; Ta 0.00 0.00 -2.58; Ta 0.00 0.00 2.58; N 0.00 2.20 -2.15; N -2.20 0.00 -2.15; N 2.21 0.00 -2.15; N 0.00 -2.20 -2.15; N 2.20 0.00 2.15; N 0.00 -2.20 2.15; N 0.00 2.20 2.15; N -2.21 0.00 2.15", "each Wyckoff site's energy over the lowest, with the quicker settings, eV": [["2a", 0.0], ["4d", 1.63]]}}, "added, as an interstitial": {"solution energy, eV": {"r²SCAN": 8.16, "PBEsol": 7.75, "RPBE": 7.75, "optB86b-vdW": 7.66}, "agreement": "r²SCAN, PBEsol, RPBE and optB86b-vdW put it from 7.66 to 8.16 eV, a spread of 6% of r²SCAN's value.", "in r²SCAN": {"form": "The guest lies off the sites, 1.99 Å from the nearest.", "guest's nearest atoms' distances, Å": {"Ta": [2.51, 2.51, 2.57, 2.57, 2.57, 2.57], "N": [3.06, 3.06, 3.06, 3.06, 3.06, 3.06, 3.07, 3.07, 3.12, 3.12, 3.12, 3.12]}, "guest's Bader charge, e": -0.79, "guest's Bader volume, Å³": 18.8, "guest's moment, μB": 0.0, "relaxation volume, Å³": 22.6, "atoms around the guest (x y z from it, Å)": "Ta 0.00 0.00 2.51; Ta 0.00 0.01 -2.51; Ta 2.57 0.00 0.00; Ta 0.00 -2.57 0.00; Ta -2.57 0.00 0.00; Ta 0.00 2.57 0.00; N 2.19 0.00 2.14; N 0.00 -2.19 -2.14; N 0.00 -2.19 2.14; N 0.00 2.19 2.14; N 2.19 0.00 -2.14; N -2.19 0.00 -2.14; N 0.00 2.19 -2.14; N -2.19 0.00 2.14; N 2.20 -2.20 0.00; N -2.20 -2.20 0.00; N 2.20 2.20 0.00; N -2.20 2.20 0.00", "strain energy of the fixed cell, eV": 0.39}}}, "notes_on_the_results": {"doubts": ["In r²SCAN this ideal crystal would gain by forming vacancies at any chemical potentials, so a real one probably differs from it, and nothing is given for an equilibrium."]}, "run_times": ["r²SCAN relaxation of the perfect supercell, in our DFT code (112 atoms): 73 s on 16 vCPUs (AMD EPYC).", "r²SCAN single points at the full cutoff, on the fine mesh with a search for lower electronic states, and on the coarse mesh, in our DFT code (112 atoms): 1,028 s on 16 vCPUs (AMD EPYC).", "single points in PBEsol, RPBE, optB86b-vdW, in our DFT code (112 atoms): 108 s on 8 vCPUs (AMD EPYC).", "relaxations of a reference crystal or molecule in each functional, in our DFT code, 8 runs (1 to 7 atoms): 5 to 128 s each on 8 vCPUs (AMD EPYC).", "a search for single sites' forms with the learned potential PET-MAD-S 1.6, which only proposes structures, 2 runs (112 atoms): 135 to 149 s each on 4 vCPUs (Intel Xeon).", "r²SCAN relaxations of one site, in our DFT code, 2 runs (112 atoms): 223 to 313 s each on 8 vCPUs (AMD EPYC 9755).", "r²SCAN single points at the full cutoff, on the fine mesh with a search for lower electronic states, and on the coarse mesh, in our DFT code, 6 runs (112 to 113 atoms): 42 to 52 s each on one H100.", "single points in PBEsol, RPBE, optB86b-vdW, in our DFT code, 3 runs (112 to 113 atoms): 10 to 22 s each on one H100.", "a search for forms and paths with the learned potential PET-MAD-S 1.6, which only proposes structures, 2 runs (113 atoms): 2,917 to 2,965 s each on 8 vCPUs (AMD EPYC, Intel Xeon).", "a stretch of the search for the lowest path, which is many r²SCAN relaxations and elastic bands, in our DFT code, 3 runs (113 atoms): 473 to 819 s each on one H100.", "a search for forms and paths with the learned potential PET-OMat-S 1.0, which only proposes structures (113 atoms): 3,333 s on 8 vCPUs (Intel Xeon)."]}